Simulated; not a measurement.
{"title": "The binding of N–N pairs in NiSi", "host": {"structure": "MnP type", "space_group": "Pnma (62)", "sites_in_the_supercell": 96, "its_shortest_side_Å": 11.1}, "method": "Plane-wave PAW DFT in VASP 6.6.1, at 0 K and with no zero-point energy, in one periodic supercell of the ideal crystal. The learned potential PET-MAD proposed starts, and r²SCAN relaxed them. PBEsol and RPBE are single points on those structures, scaled to each one's own volume, and might themselves prefer others. All three share r²SCAN's corrections for a denser k-mesh and for elastic images. Relaxations were at a fixed lattice, at 420 eV on a 3×3×3 Γ-centred mesh. The pairs' began shaken, and any symmetry that they nearly ended with was then made exact. The guests' values are from final single points at 500 eV, on a 4×4×4 shifted mesh, with Gaussian smearing of 0.2 eV extrapolated to none. The denser mesh is 6×6×6 shifted, with r²SCAN's density held, so VASP warns of its stress and forces, which aren't used. The ratios of the host's axes are r²SCAN's in our DFT code, another code. The potential relaxed 25 placings of the pair, and r²SCAN 4 of those: the nearest few, and the potential's lowest. So a lower form, or a bound one further apart, can have been missed. Sites are compared without the correction for images, in the limit where the host is rich in Si, and another composition can favour another site. No run with a guest had spin.", "definitions": "A binding energy is the total energy of the two lone guests' cells, less that of the pair's cell and the perfect one, so it's positive where they attract. It's corrected for each cell's elastic energy with its periodic images, by point dipoles in an anisotropic continuum, from r²SCAN's stresses and stiffness in all three methods. Each guest is on the site that r²SCAN found lowest for it alone, of those listed as tried, and may shift in a pair. Only the lowest place of each sort is given, and another, such as a second kind of void, can lie within 0.03 eV. The host lacks only the atoms that the guests replace. No further vacancy, antisite or third guest takes part, and nothing precipitates, though any of those may lie far lower. Spins are collinear, with no spin–orbit coupling. A relaxation volume is that by which the free crystal would swell, and a moment is that in the atom's own sphere. A guest's neighbours are the host's atoms up to 0.35 Å beyond its nearest. A lone guest's offset of under 0.1 Å from its site may only be left from a shaken start.", "lab_check": "Pairs in compounds haven't been checked against measurements.", "known_errors": "The cell's size is probably the largest error. Going from 108 to 256 atoms moved r²SCAN's binding energy of the closest pair by 0.004 eV (2%) for Al–Al in Cu and 0.005 (10%) for Cu–Cu in Al, but by 0.08 (48%) for Ti–O in Al, whose greatest fell by 0.06 (60%). So one of under about 0.1 eV may be the cell's, even where the methods agree. Relaxing at the coarser settings can leave 0.02 eV, which is 20% of a weak binding of 0.1 eV. In five cases, denser meshes moved r²SCAN's by up to 0.024 eV (at most 14% of a case's largest), and the other two methods', with the shared correction, by up to 0.04 (at most 42%). In two, a higher cutoff with harder datasets moved them by up to 0.008 eV (5%). Those tests moved a lone guest's relaxation volume by up to 1.3 Å³ (20%). A harder search with the same potential, from another seed, found no lower pair in 6 of 6 cases. All these tests were in Al or Cu, but for one of the self-consistent mesh in Mo. Halving the smearing moves a binding energy by 0.005 eV on average (5% of a weak one), and by up to 0.025. No second code has repeated these values.", "host's_volume_per_atom_Å³": {"r²SCAN": 11.9, "PBEsol": 11.84, "RPBE": 12.47}, "lone_guests_in_r²SCAN": {"N": {"site": "off-centre in a vacancy of Ni", "other_sites_tried_eV_above_it": {"off-centre in a vacancy of Si": 1.86, "between the sites": 0.76}, "neighbours_Å": "1 Si at 1.80, 2 Si at 1.82, 1 Ni at 1.93", "off_its_site_Å": 1.03, "Bader_charge": -2.19, "relaxation_volume_Å³": 3.0, "principal_elastic_dipoles_eV": [-0.8, -0.2, 9.9]}}, "pairs": [{"distance_Å": 2.6, "binding_energy_eV": {"r²SCAN": 1.636, "PBEsol": 1.554, "RPBE": 1.488}, "of_which_the_corrections_eV": {"for_images": 0.032, "to_the_densest_mesh": -0.008}, "r²SCAN": {"their_sites'_distance_Å": 2.65, "shared_neighbours": 0, "change_in_relaxation_volume_Å³": -3.4, "host's_largest_move_Å": 0.6, "first N": {"neighbours_Å": "2 Si at 1.77, 1 Si at 1.78", "off_its_site_Å": 1.11, "Bader_charge": -2.26}, "second N": {"neighbours_Å": "1 Si at 1.79, 2 Si at 1.80, 1 Ni at 1.91", "off_its_site_Å": 1.11, "Bader_charge": -2.18}}}, {"distance_Å": 3.08, "binding_energy_eV": {"r²SCAN": -0.372, "PBEsol": -0.377, "RPBE": -0.33}, "of_which_the_corrections_eV": {"for_images": 0.082, "to_the_densest_mesh": -0.007}, "r²SCAN": {"their_sites'_distance_Å": 3.34, "shared_neighbours": 1, "change_in_relaxation_volume_Å³": 1.7, "host's_largest_move_Å": 0.46, "first N": {"neighbours_Å": "1 Si at 1.80, 1 Si at 1.81, 1 Si at 1.86, 1 Ni at 1.94", "off_its_site_Å": 1.04, "Bader_charge": -2.17}, "second N": {"neighbours_Å": "1 Si at 1.80, 1 Si at 1.81, 1 Si at 1.86, 1 Ni at 1.94", "off_its_site_Å": 1.04, "Bader_charge": -2.17}}}, {"distance_Å": 3.5, "binding_energy_eV": {"r²SCAN": -0.182, "PBEsol": -0.069, "RPBE": -0.078}, "of_which_the_corrections_eV": {"for_images": 0.032, "to_the_densest_mesh": -0.012}, "r²SCAN": {"their_sites'_distance_Å": 2.69, "shared_neighbours": 0, "change_in_relaxation_volume_Å³": -2.9, "host's_largest_move_Å": 0.26, "first N": {"neighbours_Å": "2 Si at 1.81, 1 Si at 1.86, 1 Ni at 1.93", "off_its_site_Å": 0.98, "Bader_charge": -2.16}, "second N": {"neighbours_Å": "2 Si at 1.81, 1 Si at 1.86, 1 Ni at 1.93", "off_its_site_Å": 0.98, "Bader_charge": -2.16}}}, {"distance_Å": 5.44, "binding_energy_eV": {"r²SCAN": 0.099, "PBEsol": 0.137, "RPBE": 0.113}, "of_which_the_corrections_eV": {"for_images": 0.012, "to_the_densest_mesh": -0.007}, "r²SCAN": {"their_sites'_distance_Å": 4.08, "shared_neighbours": 0, "change_in_relaxation_volume_Å³": -0.7, "host's_largest_move_Å": 0.55, "first N": {"neighbours_Å": "1 Si at 1.80, 1 Si at 1.81, 1 Si at 1.83, 1 Ni at 1.92", "off_its_site_Å": 1.04, "Bader_charge": -2.18}, "second N": {"neighbours_Å": "2 Si at 1.81, 1 Si at 1.82, 1 Ni at 1.94", "off_its_site_Å": 1.0, "Bader_charge": -2.18}}}], "greatest_binding_energy_of_these_eV": {"r²SCAN": 1.636, "PBEsol": 1.554, "RPBE": 1.488}, "the_methods'_agreement": {"the_closest_form": "attracts in r²SCAN, PBEsol and RPBE", "each_method's_lowest_form": "attracts in r²SCAN, PBEsol and RPBE", "methods_that_prefer_another_form_than_r²SCAN's_by_over_0.02_eV": "none"}, "pairing_constant": {"about": "The number of pairs over the product of the lone guests' numbers, all three counted per host atom, in a dilute solution at equilibrium. It's summed over the listed forms that bind, each by its number of orientations, and has no vibrational or magnetic entropy, so it's good only to an order of magnitude at best. It's less sure where a lone guest rattles on its site, as F does in Cu, whose 24 orientations could as well count as one. The guests may not move fast enough to reach it.", "log10_at_100_°C": {"r²SCAN": 22.4, "PBEsol": 21.3, "RPBE": 20.4}, "log10_at_400_°C": {"r²SCAN": 12.5, "PBEsol": 11.9, "RPBE": 11.4}}, "atoms_near_r²SCAN's_lowest_pair_Å": "N 0.00 0.00 0.00; N -2.60 0.00 -0.06; Si -0.04 1.57 0.82; Si -0.04 -1.57 0.82; Si -0.08 0.00 -1.77; Si -2.79 0.00 1.72; Si -2.54 1.56 -0.95; Si -2.54 -1.56 -0.95; Ni -4.45 0.00 -0.51; Si 2.05 0.00 1.87; Si -5.13 1.66 0.84; Si -5.13 -1.66 0.84; Ni -1.61 1.81 2.45; Ni -1.61 -1.81 2.45; Si 2.62 1.67 -0.99; Si 2.62 -1.67 -0.99; Ni 0.99 1.81 -2.58; Ni 0.99 -1.81 -2.58; Ni -4.18 1.67 -2.54; Ni -4.18 -1.67 -2.54", "doubts": ["Each guest replaces an atom of its own. The two weren't tried in place of a single atom, which may be lower.", "Some of these results are doubtful; see the notes after them."], "notes_on_the_results": {"doubts": ["Alone, N is in effect an interstitial bound to a vacancy, so part of a binding may be to the vacancy.", "r²SCAN's binding energy is still +0.10 eV in the farthest form, so further shells, and the guests' periodic images, may matter too."]}, "run_times": ["a reference's energy against its size, by r²SCAN in VASP, 3 runs (4 to 8 atoms): 200 to 847 s each on 32 vCPUs (AMD EPYC).", "a reference's energy against its size, by PBEsol in VASP (8 atoms): 581 s on 32 vCPUs (AMD EPYC).", "a reference's energy against its size, by RPBE in VASP (8 atoms): 678 s on 32 vCPUs (AMD EPYC).", "a relaxation by r²SCAN at the quick settings, in VASP, 17 runs (96 to 97 atoms): 1,809 to 19,510 s each on 32 vCPUs (AMD EPYC, Intel Xeon).", "the strained host, for its stiffness, by r²SCAN in VASP, 6 runs (8 atoms): 1,081 to 1,292 s each on 32 vCPUs (AMD EPYC).", "tests of the perfect cell for a distortion and a moment, by r²SCAN in VASP (96 atoms): 10,578 s on 32 vCPUs (AMD EPYC).", "a single point by r²SCAN at the final settings, and on a denser mesh with its density held, in VASP, 8 runs (96 to 97 atoms): 3,361 to 8,552 s each on 32 vCPUs (AMD EPYC, Intel Xeon).", "a search with the learned potential PET-MAD, 7 runs: 60 to 114 s each on 8 vCPUs (AMD EPYC, Intel Xeon).", "a single point by PBEsol at the final settings, in VASP, 6 runs (96 atoms): 637 to 2,655 s each on 32 vCPUs (AMD EPYC, Intel Xeon).", "a single point by RPBE at the final settings, in VASP, 6 runs (96 atoms): 925 to 2,843 s each on 32 vCPUs (AMD EPYC, Intel Xeon)."]}